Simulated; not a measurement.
{"reaction": "MoCl4 + HCOOH → Mo(HCOO)Cl3 + HCl", "what": "Protolysis in the gas: the HCOO of HCOOH takes the place of Cl on Mo, and that leaves with its H.", "abbreviations": {"HCOO": "formate"}, "about": "One reaction of two uncharged molecules in the gas. The first is a precursor for atomic layer or chemical vapour deposition, a fragment of one or the product of its earlier exchanges, and the other a co-reactant, etchant, by-product or radical that it may meet. Such reactions run where doses overlap, and are only analogues of those on a surface. The reaction was listed by rule, so the same pair may react faster in another way, and its molecules may never have been made. Each is taken as a monomer, though some, such as BH3 and many of Al's, dimerise. Formulas show which atoms are joined, and no multiple bonds.", "method": {"program": "PySCF 2.15.1, in Gaussian basis sets with density fitting. Elements beyond Kr have scalar-relativistic core potentials, and lighter ones no relativity.", "search": "The learned potential OrbMol-v2 searched each molecule's shapes, conformers and spins. It sought the path from random guesses with the bonds half made, and by drawing the free molecules together, and followed each saddle down on both sides. Isomers of one complex are taken to interconvert freely.", "structures": "The lowest few forms of each molecule and the lowest path's saddles were relaxed in ωB97X-D3(BJ), in def2-TZVP with def2-SVP on C and H. So were that path's intermediates, and the reactants' complex and the deepest one where the potential binds them by over 34 kJ/mol, in one whole spin. That functional also gave the harmonic vibrations (by finite differences), the dipoles, the Mayer bond orders and the Hirshfeld charges, whose free atoms are spherical, spin-restricted Hartree–Fock ones.", "energies": "Single points on those structures in def2-TZVPD, with no counterpoise correction. ωB97M-V is the main method, and each molecule has the spin that is lowest in it. Open shells are unrestricted, and so is a singlet saddle, pair's complex or molecule with a partly filled d shell, where ωB97X-D3(BJ) finds that lower. Those states were tested for stability only in that functional, from which the others start. The d⁰ molecules of Cr, Ru and Os were tested too, unless a doubt says otherwise, but are taken as open shells only where all four functionals prefer that by 8 kJ/mol or more, since exact exchange favours it. Other singlet molecules are restricted and untested. r²SCAN has no exact exchange, and usually puts barriers too low. Spin–orbit coupling is left out, but for the levels of free O, OH and halogen atoms, which are from separate first-order PBE0 runs in our DFT code.", "CCSD(T)": "On restricted Hartree–Fock orbitals with a frozen core, in def2-TZVPP, plus MP2's change on going to def2-QZVPP. It isn't extrapolated to a complete basis. Transition metals' outer s and p shells, and the d shells of Ga to Br and In to I, are correlated in these valence bases with no counterpoise correction, which overbinds their saddles and complexes (by up to 26 kJ/mol, or 39%, in a few tests in MP2).", "thermal_terms": "Ideal gases at 1 bar, of rigid rotors with unscaled harmonic vibrations, each in one conformer. The entropy of modes under about 100 cm⁻¹ is damped by Grimme's formula. All the methods share these terms.", "rates": "Transition-state theory from the free reactants over each saddle, with Eckart's tunnelling. That is in series with their meeting, as hard spheres 5 Å across, and with the products' parting, by detailed balance with such a meeting (or for a single product, with its falling apart at kT/h). They're forward rates, in the limit of high pressure, with any complex in a steady state. An error of 10 kJ/mol changes one eightfold at 300 °C. The shared entropies' error can be tenfold too, and isn't in the spread."}, "known_errors": ["Against measurements on small molecules, ωB97M-V missed three of our five marks. Its reaction enthalpies are off by 7 kJ/mol on average (8%) in 27 cases with no transition metal, which passed, and by 20 (24%) in 14 with one, which missed. Its 16 rates of abstraction are off threefold on average, which passed. Its 12 other rates are off twentyfold, and their changes between like cases by 106%, which missed. The worst are its only two of transition metals: Ti(NMe2)4 with NH3 is ten million times too slow, for no known reason, and Fe(CO)4 with H2, which changes spin, 20,000 times too fast. Its 20 activation energies are off by 7 kJ/mol (42%), which missed. In that order CCSD(T), which lacks that Ti case, is off by 6%, 16%, elevenfold, eightfold and 21%. Four more cases have no calculated rate. Nearly all the rates are of silanes and germanes, and none is of Mo, W, Ru, Rh or Ir, nor of an exchange between centres, a silylation, an addition to an oxo or a transfer of O.", "In 47 random cases with a rate, most of them small, a separate search from other random starts gave one over ten times higher in 1 (2%), by 300,000 times, and over ten times lower in 2.", "DFT refines only the potential's lowest saddle for a stage, unless that fails. "], "molecules": {"MoCl4": {"spin": "triplet", "other_spins_over_it_kJ_mol": {"singlet, as one determinant that mixes spins (⟨S²⟩ is 1.00 in ωB97M-V), so the pure spin's gap can be twice this": {"ωB97M-V": 33.9, "PW6B95-D3(BJ)": 32.3, "PBE0-D3(BJ)": 35.2, "r²SCAN-D4": 42.2}}, "reacting_bonds": ["Mo–Cl 2.22 Å, order 1.12"], "charges_e": ["Mo +0.61"], "dipole_D": 0.01, "symmetry_number": 12}, "HCOOH": {"spin": "singlet", "reacting_bonds": ["H–O 0.97 Å, order 0.95"], "dipole_D": 1.52, "symmetry_number": 1}, "Mo(HCOO)Cl3": {"spin": "triplet", "other_spins_over_it_kJ_mol": {"singlet, as one determinant that mixes spins (⟨S²⟩ is 1.00 in ωB97M-V), so the pure spin's gap can be twice this": {"ωB97M-V": 35.8, "PW6B95-D3(BJ)": 33.5, "PBE0-D3(BJ)": 36.9, "r²SCAN-D4": 43.4}}, "reacting_bonds": ["Mo–O 1.99 Å, order 0.71; summed over that group's 2 donor atoms, 1.08"], "charges_e": ["Mo +0.67"], "dipole_D": 3.18, "symmetry_number": 1}, "HCl": {"spin": "singlet", "reacting_bonds": ["H–Cl 1.28 Å, order 0.99"], "dipole_D": 1.26, "symmetry_number": 1}}, "reaction_enthalpy_at_298_K_kJ_mol": {"ωB97M-V": 7.7, "PW6B95-D3(BJ)": 15.9, "PBE0-D3(BJ)": 19.3, "r²SCAN-D4": 12.1, "CCSD(T)": 4.8, "range": "14.5 kJ/mol, 121% of their mean size", "signs": "agree"}, "of_which_zero_point_kJ_mol": -10.5, "reaction_entropy_at_298_K_J_mol_K": -16.5, "ωB97M-V_reaction_free_energy_at_1_bar_kJ_mol": {"100 °C": 13.7, "200 °C": 14.8, "300 °C": 15.6, "400 °C": 16.3}, "paths": [{"whole_spin": "triplet", "tries": 216, "path": "The lowest found. A lower one may exist.", "stages": [{"saddle_between": "the reactants' complex and the products' complex, by descents in DFT", "imaginary_mode_cm-1": "111i", "enthalpy_over_the_free_reactants_at_298_K_kJ_mol": {"ωB97M-V": 14.5, "PW6B95-D3(BJ)": 22.8, "PBE0-D3(BJ)": 24.3, "r²SCAN-D4": 17.7, "CCSD(T)": 16.6, "range": "9.8 kJ/mol, 51% of their mean size", "signs": "agree"}, "of_which_zero_point_kJ_mol": -5.9, "entropy_at_298_K_J_mol_K": -154.7, "parting": ["Mo–Cl 2.69 Å, order 0.38", "H–O 2.25 Å, order 0.00"], "forming": ["Mo–O 1.98 Å, order 0.68; summed over that group's 2 donor atoms, 0.84", "H–Cl 1.29 Å, order 0.92"], "charge_on_the_first_reactants_atoms_e": 0.11, "spin_on_them": 1.93, "structure_Å": "Mo 0.00 0.00 0.00; Cl 2.18 0.37 0.40; Cl 0.09 -2.23 -0.04; Cl -2.56 -0.40 -0.73; Cl -0.83 0.75 1.92; O -0.10 1.37 -1.43; C -0.13 0.85 -2.63; H -0.09 1.59 -3.45; O -0.20 -0.36 -2.81; H -2.14 -0.94 -1.83"}], "lowest_complexes_found": [{"what": "the reactants' complex", "enthalpy_over_the_free_reactants_at_298_K_kJ_mol": {"ωB97M-V": -69.4, "PW6B95-D3(BJ)": -62.0, "PBE0-D3(BJ)": -65.7, "r²SCAN-D4": -67.0, "range": "7.4 kJ/mol, 11% of their mean size", "signs": "agree"}, "entropy_at_298_K_J_mol_K": -155.9, "parting": ["Mo–Cl 2.29 Å, order 0.93", "H–O 0.99 Å, order 0.89"], "forming": ["Mo–O 2.24 Å, order 0.25", "H–Cl 2.11 Å, order 0.14"], "charge_on_the_first_reactants_atoms_e": -0.14, "spin_on_them": 1.96}]}], "rates": {"°C": [100, 200, 300, 400], "log10_rate_constant_cm3_per_molecule_and_s": {"ωB97M-V": [-16.5, -15.8, -15.4, -15.0], "PW6B95-D3(BJ)": [-17.7, -16.8, -16.1, -15.6], "PBE0-D3(BJ)": [-17.9, -16.9, -16.3, -15.7], "r²SCAN-D4": [-17.0, -16.2, -15.7, -15.2], "CCSD(T)": [-16.8, -16.1, -15.6, -15.2], "range": [1.4, 1.1, 0.9, 0.7]}, "ωB97M-V_log10_chance_per_collision": [-7.1, -6.5, -6.0, -5.7], "ωB97M-V_limited_at_300_°C_by": "a saddle", "ωB97M-V_tunnelling_factor_at_the_highest_saddle": [1.0, 1.0, 1.0, 1.0]}, "run_times": ["search over shapes, conformers and spins, with the learned potential OrbMol-v2, 4 runs (2 to 8 atoms): 10 to 30 s each on 4 vCPUs (AMD EPYC).", "ωB97X-D3(BJ) relaxations and vibrations, and single points in four functionals, in PySCF, 2 runs (5 to 8 atoms): 1,090 to 3,141 s each on 16 vCPUs (AMD EPYC).", "ωB97X-D3(BJ) relaxations and vibrations, and single points in four functionals, in PySCF, 2 runs (2 to 5 atoms): 8 to 63 s each on 4 vCPUs (AMD EPYC).", "search for a reaction's path, with the learned potential OrbMol-v2, 2 runs (10 atoms): 292 to 329 s each on 16 vCPUs (AMD EPYC, Intel Xeon).", "ωB97X-D3(BJ) saddle search and vibrations, and single points in four functionals, in PySCF (10 atoms): 3,189 s on 8 vCPUs (AMD EPYC).", "ωB97X-D3(BJ) relaxation of a complex, its vibrations, and single points in four functionals, in PySCF (10 atoms): 1,863 s on 8 vCPUs (Intel Xeon).", "CCSD(T) in a triple-zeta basis, and MP2 in that and a quadruple-zeta one, in PySCF (10 atoms): 12,877 s on 32 vCPUs (AMD EPYC).", "CCSD(T) in a triple-zeta basis, and MP2 in that and a quadruple-zeta one, in PySCF, 2 runs (5 to 8 atoms): 1,144 to 8,078 s each on 16 vCPUs (AMD EPYC, Intel Xeon).", "CCSD(T) in a triple-zeta basis, and MP2 in that and a quadruple-zeta one, in PySCF, 2 runs (2 to 5 atoms): 4 to 26 s each on 4 vCPUs (AMD EPYC)."]}